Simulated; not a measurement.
{"series": "Adsorption of BCl3 on hydroxylated (0001) faces of semiconductors", "what_changes": "the compound", "about": "These values are gathered from the members' own records, and the series may have further members that aren't given here. A pair of members is compared in the methods that have both. The methods disagree on it if two put it in opposite orders, each by more than any stated margin, and it's otherwise too close to tell if one is within that margin. Signs are counted likewise. A percentage is null where the mean size is within the margin. Agreement between methods doesn't show that they're right.", "quantities": [{"quantity": "adsorption energy, in eV", "methods_and_checks": ["Plane-wave PAW DFT, with one adsorbate in a periodic slab's cell. A learned potential proposed the poses, r²SCAN+rVV10 relaxed the best, and the other functionals took its lowest structure, which they relaxed again on metals and left as it was elsewhere, so another form may be lower in them. Each value is for the lowest structure found in which the adsorbate stays whole, counted from the clean slab and the free adsorbate, and is negative for binding. A member that reacted in every start, or in effect in its lowest structure, is missing. Reactions weren't searched for and no barrier was calculated, so a member with no remark on a lower product may be only metastable too. Members can also differ in their cell, as each one's coverage shows, and unlike surfaces in their slab's thickness and in how fully they're ended."], "members": [{"member": "4H-SiC(0001), with one OH on each top Si atom", "note": "1.0 per nm²; no bond to the surface; its class is unchecked against measurements", "r²SCAN+rVV10": -0.37, "rev-vdW-DF2": -0.31, "RPBE-D3": -0.32, "HSE06-D3": -0.39, "ωB97M-V": -0.4}, {"member": "AlN(0001), with OH on three in four of the top Al atoms and H₂O on the rest", "note": "1.0 per nm²; B bonded to the surface's O at 1.35 Å, hydrogen-bonded, with 1 O–H bond of the slab opened; counted from a metastable form of the clean slab; its class is unchecked against measurements", "r²SCAN+rVV10": -1.92, "rev-vdW-DF2": -1.78, "RPBE-D3": -1.37, "HSE06-D3": -2.04, "ωB97M-V": -1.78}, {"member": "GaN(0001), with OH on three in four of the top Ga atoms and H₂O on the rest", "note": "1.0 per nm²; B bonded to the surface's O at 1.35 Å, hydrogen-bonded, with 1 O–H bond of the slab opened; counted from a metastable form of the clean slab; the search also met a lower product of a reaction, at -1.91 eV in r²SCAN+rVV10; its class is unchecked against measurements", "r²SCAN+rVV10": -1.74, "rev-vdW-DF2": -1.54, "RPBE-D3": -1.16, "HSE06-D3": -1.88, "ωB97M-V": -1.65}, {"member": "hydroxylated wurtzite ZnO(0001), with 5.6 bridging OH per nm²", "note": "0.9 per nm²; B bonded to the surface's O at 1.34 Å, with 4 Zn–O and 1 O–H bonds of the slab opened; the search also met a lower product of a reaction, at -5.19 eV in r²SCAN+rVV10; its class is unchecked against measurements", "r²SCAN+rVV10": -2.83, "rev-vdW-DF2": -2.5, "RPBE-D3": -2.44, "HSE06-D3": -2.97, "ωB97M-V": -2.79}], "agreement": {"margin": 0.05, "all methods": {"on_each_member's_sign": {"agree": 4, "disagree": 0}, "on_each_pair's_order": {"agree": 6, "disagree": 0}}, "rev-vdW-DF2 against r²SCAN+rVV10": {"on_each_member's_sign": {"agree": 4, "disagree": 0}, "on_each_pair's_order": {"agree": 6, "disagree": 0}, "mean_difference": 0.182, "mean_absolute_difference_as_percent_of_the_mean_size": 10.6, "mean_absolute_difference_in_changes_between_members_as_percent_of_their_mean_size": 11.5}, "RPBE-D3 against r²SCAN+rVV10": {"on_each_member's_sign": {"agree": 4, "disagree": 0}, "on_each_pair's_order": {"agree": 6, "disagree": 0}, "mean_difference": 0.393, "mean_absolute_difference_as_percent_of_the_mean_size": 22.9, "mean_absolute_difference_in_changes_between_members_as_percent_of_their_mean_size": 23.1}, "HSE06-D3 against r²SCAN+rVV10": {"on_each_member's_sign": {"agree": 4, "disagree": 0}, "on_each_pair's_order": {"agree": 6, "disagree": 0}, "mean_difference": -0.105, "mean_absolute_difference_as_percent_of_the_mean_size": 6.1, "mean_absolute_difference_in_changes_between_members_as_percent_of_their_mean_size": 5.0}, "ωB97M-V against r²SCAN+rVV10": {"on_each_member's_sign": {"agree": 4, "disagree": 0}, "on_each_pair's_order": {"agree": 6, "disagree": 0}, "mean_difference": 0.06, "mean_absolute_difference_as_percent_of_the_mean_size": 4.4, "mean_absolute_difference_in_changes_between_members_as_percent_of_their_mean_size": 7.4}}}]}